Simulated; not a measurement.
{"property": "nucleation of a metal on a surface: a small cluster, flat against heaped", "metal": "Mn", "atoms": 6, "substrate": "α-cristobalite SiO₂(101) with 2.4 OSiMe₃ and 2.4 OH per nm²", "series": ["Mn clusters on α-cristobalite SiO₂(101) with 2.4 OSiMe₃ and 2.4 OH per nm², by the number of atoms", "Clusters of 6 atoms on α-cristobalite SiO₂(101) with 2.4 OSiMe₃ and 2.4 OH per nm², by the metal", "Clusters of 6 Mn atoms, by the substrate"], "slab": "The slab was cut from the bulk crystal, with two sheets of tetrahedra. Its lowest layers are held at the bulk's places, and their cut bonds are capped with H. Its top was annealed with the learned potential PET-MAD-S 1.6, and r²SCAN+rVV10 then chose among several forms. SiMe₃ took the place of H in half of the silanols. Its cell has 160 atoms. The groups are crowded, and this is one of several ways to place them.", "method": "Plane-wave PAW DFT, with a dipole correction, a 2×2 k-mesh and 0.03 eV of Gaussian smearing, from which the energies are extrapolated to none. r²SCAN+rVV10 (cutoff 570 eV) chose the structures. PBEsol (510 eV) and rev-vdW-DF2 (510 eV) relaxed those again wherever they give a value, with no wider search. All are on r²SCAN+rVV10's lattice. HSE06+D3(BJ) (510 eV) gives single points on r²SCAN+rVV10's structures. In the DFT code each final energy had a search for lower electronic states with collinear spins, which doesn't try every magnetic order. There is no spin–orbit, zero-point or thermal term, and no vibrations were calculated. The free atom is in each method's lowest state, which needn't be the real atom's.", "search": "The learned potentials PET-MAD-S v1.6.0 and PET-OMat-S v1.0.0 (with D3) and a third one relaxed 650 random, grown and altered starts, some of them as deep as the lone adatom, and any that split or came within 4.3 Å of its periodic image was dropped. r²SCAN+rVV10 at 450 eV on a 1×1 k-mesh shifted off Γ began to relax 36 of their low structures, and went on with 6, of which 2 had the full settings. A potential also chose some of the relaxations' steps, but every structure here ends on DFT's own forces (at most 0.06 eV/Å, or 0.08 in the other relaxed methods).", "definitions": "A cluster is heaped if an atom sits on top of others, or stands over 1.2 Å above one and clearly further from the slab, so an upright one counts. Any other is called flat, and can be tilted, puckered or even three-dimensional. Either may be a saddle. One under which a bond of the slab has parted counts apart, as reacted. Reactions, alloying and defects weren't searched for. But for their difference, the energies are of the lower of flat and heaped, and a positive binding is a gain.", "known_errors": "This method missed our own marks against measurements. In r²SCAN+rVV10, dimers' binding on metals had a median error of 47% (0.09 eV; always guessing the measured median gives 34%), too strong in 6 of 14, with the right sign in 10 of 11 changes over 0.1 eV. Lone atoms' binding, nearly all on metals, had a median error of 26% (0.53 eV; always guessing the measured median gives 15%), too strong in 21 of 26, with the right sign in 48 of 62 changes over 0.1 eV. Whether the flat cluster of six is the lower gave the observed wetting in 50 of 59 pairs, and wrongly said 'wets' in 9 and 'does not wet' in 0, while guessing that metals alone are wetted gets 50. No nitride, silica or passivated face was among these. A search of twice the effort from another seed, on 25 random pairs of this sort, ended over 0.1 eV lower for 8 of 129 structures and as much higher for 1 (by at most 1.2 eV, or 11% of that one's binding against free atoms). It found 6 forms that the first hadn't, and missed 3. With a denser mesh (and a metal one layer thicker) or a wider sheet, the binding per atom of 12 clusters of four against free atoms moved by at most 0.09 eV (2%). Heaped less flat moved by at most 0.11 eV (10% of its mean size), but for one case whose new search missed the lowest heap, by 2.0 eV.", "doubts": ["Some of these results are doubtful; see the notes after them."], "energies_eV": {"binding per atom, against lone adatoms": {"r²SCAN+rVV10": 1.12, "PBEsol": 1.66, "rev-vdW-DF2": 1.33, "HSE06+D3(BJ)": 0.5}, "binding of the last atom, against a lone adatom": {"r²SCAN+rVV10": 1.49, "PBEsol": 2.8, "rev-vdW-DF2": 2.25}, "binding per atom, against free atoms": {"r²SCAN+rVV10": 1.46, "PBEsol": 1.98, "rev-vdW-DF2": 1.61, "HSE06+D3(BJ)": 1.01}, "binding against two clusters, of 4 and 2 atoms": {"r²SCAN+rVV10": 2.63, "PBEsol": 4.53, "rev-vdW-DF2": 3.7, "HSE06+D3(BJ)": 1.76}, "binding against two clusters, of 3 and 3 atoms": {"r²SCAN+rVV10": 3.04, "PBEsol": 4.55, "rev-vdW-DF2": 3.89}}, "agreement_on_the_sign": {"binding per atom, against lone adatoms": "all 4 methods agree"}, "changes_of_form": ["The methods' values for the heaped cluster are of unlike magnetic states, whose atoms' moments sum to 25.7 μB in r²SCAN+rVV10, 7.8 μB in PBEsol, 7.8 μB in rev-vdW-DF2 and 25.8 μB in HSE06+D3(BJ)."], "forms_not_found": {"flat": "Of the flat structures that r²SCAN+rVV10 followed, 9 became heaped and 2 reacted with the surface."}, "reacted_over_the_lowest_intact_in_r²SCAN+rVV10_eV": -1.67, "structures_in_r²SCAN+rVV10": {"surface_cell_ang": [[12.86, 0.0], [-2.05, 12.69]], "heaped": {"shape": "three-dimensional", "raised_atoms": 3, "distances_between_neighbours_ang": [2.57, 2.59, 2.59, 2.61, 2.61, 2.62, 2.62, 2.63, 2.68, 2.74, 2.75, 2.87], "each_atom's_nearest_in_the_slab_ang": ["H 2.20, O 2.52", "O 2.17", "H 2.30, O 2.36, H 2.65", "H 2.55", "H 2.86, H 3.05", "H 3.46"], "heights_over_the_clean_slab's_highest_atom_but_H_ang": [-1.12, -1.78, -1.07, 0.36, 0.58, 1.27], "largest_move_of_a_slab_atom_but_H_ang": 3.03, "bader_charge_e": 0.45, "atoms'_Hirshfeld_moments_muB": [4.1, 4.0, 4.2, 4.3, 4.5, 4.6], "moment_of_the_cell_muB": 26.0, "highest_filled_and_lowest_empty_level_on_the_mesh_from_the_vacuum_eV": [-3.11, -2.47], "binding_within_the_cluster_lifted_off_and_frozen_eV": 7.61, "binding_of_that_frozen_cluster_to_the_slab_eV": 1.16, "distance_to_its_periodic_image_ang": 9.9, "atoms_from_its_middle_ang": ["Mn 0.67 -1.48 -0.83", "Mn -0.99 0.44 -1.49", "Mn 1.43 1.10 -0.77", "Mn -1.39 -1.01 0.65", "Mn -0.74 1.47 0.87", "Mn 1.02 -0.51 1.57"], "nearest_slab_atoms_ang": ["O -1.73 1.68 -3.11", "H 1.54 -0.71 -2.70", "H 3.35 -0.16 -0.97", "O 2.32 2.69 -2.26", "O 2.05 -1.56 -2.93", "H -1.60 -3.50 0.11", "H 4.10 1.19 -0.09", "H -1.89 2.61 -2.94", "C 4.18 0.56 -0.98", "H 1.52 3.51 0.72", "H -0.44 4.19 0.06", "H 4.12 1.18 -1.87", "H -3.25 -1.69 -1.55", "H 3.12 2.82 0.96", "H 0.39 -4.43 -0.20", "O -0.90 -0.36 -4.44", "C 2.58 3.65 0.50", "H -4.39 -1.74 -0.21", "H -2.91 -3.84 1.24", "Si -1.62 1.06 -4.63", "Si 2.99 3.95 -1.29", "H -0.38 -4.49 -1.79", "C -2.45 -4.16 0.30"]}, "reacted": {"shape": "three-dimensional", "distances_between_neighbours_ang": [2.52, 2.6, 2.66, 2.68, 2.7, 2.7, 2.71, 2.75, 2.75, 2.75, 2.93], "each_atom's_nearest_in_the_slab_ang": ["H 1.93", "O 2.25, H 2.31", "H 1.85", "H 1.96, O 2.13", "H 2.96, H 3.29", "O 2.00"], "heights_over_the_clean_slab's_highest_atom_but_H_ang": [0.3, -1.59, -1.3, -1.51, 0.81, -2.26], "slab_bonds_parted": {"H–O": 1}, "largest_move_of_a_slab_atom_but_H_ang": 1.42, "bader_charge_e": 1.69, "atoms'_Hirshfeld_moments_muB": [4.6, 4.3, 4.1, 5.0, 4.9, 4.2], "moment_of_the_cell_muB": 28.0, "highest_filled_and_lowest_empty_level_on_the_mesh_from_the_vacuum_eV": [-3.42, -2.67], "distance_to_its_periodic_image_ang": 9.3, "atoms_from_its_middle_ang": ["Mn 0.86 0.13 1.22", "Mn -1.61 1.34 -0.66", "Mn -0.67 -1.07 -0.37", "Mn 2.23 -1.42 -0.59", "Mn -1.79 0.10 1.74", "Mn 0.98 0.91 -1.34"], "nearest_slab_atoms_ang": ["H 0.73 -1.70 0.65", "O 1.75 -0.54 -2.47", "O -2.34 2.53 -2.43", "H -1.13 -3.27 0.04", "H -0.58 3.05 0.50", "O 1.51 3.20 -1.79", "H -0.28 -3.37 -1.54", "C -1.02 -3.86 -0.88", "H -2.84 3.35 -2.33", "H -1.17 4.24 -0.73", "H -3.13 -2.44 1.03", "C -0.47 4.06 0.08", "H 2.49 2.74 1.07", "H 3.94 0.72 0.97", "H 1.88 -4.58 -0.05", "H 4.48 -3.16 -2.15", "H -4.76 0.51 -0.88", "H -1.98 -3.88 -1.40", "O 1.82 2.26 -4.24", "O -1.41 0.56 -3.88", "Si 1.60 -1.20 -3.92"]}}, "states_in_HSE06+D3(BJ)": {"heaped": {"moment_of_the_cell_muB": 26.0, "highest_filled_and_lowest_empty_level_on_the_mesh_from_the_vacuum_eV": [-3.05, -1.77]}, "clean slab": {"band_edges_from_the_vacuum_on_a_2x2_mesh_through_Gamma_eV": [-7.51, -0.78]}}, "lone_adatom": {"binding_against_the_free_atom_eV": {"r²SCAN+rVV10": 0.34, "PBEsol": 0.32, "rev-vdW-DF2": 0.29, "HSE06+D3(BJ)": 0.51}, "in_r²SCAN+rVV10": {"each_atom's_nearest_in_the_slab_ang": ["O 2.36, H 2.71, H 2.71"], "heights_over_the_clean_slab's_highest_atom_but_H_ang": [-1.77], "largest_move_of_a_slab_atom_but_H_ang": 0.23, "bader_charge_e": 0.21, "atoms'_Hirshfeld_moments_muB": [5.0], "moment_of_the_cell_muB": 5.0, "highest_filled_and_lowest_empty_level_on_the_mesh_from_the_vacuum_eV": [-3.52, -1.86]}}, "free_atom's_unpaired_electrons": {"r²SCAN+rVV10": 5.0, "PBEsol": 5.0, "rev-vdW-DF2": 5.0, "HSE06+D3(BJ)": 5.0}, "clean_slab_in_r²SCAN+rVV10": {"band_edges_from_the_vacuum_on_a_2x2_mesh_through_Gamma_eV": [-6.86, -0.93]}, "other_runs": "Those of the lone adatom, the clean slab and the other references are in this pair's record of two atoms, and each smaller cluster's in its own.", "notes_on_the_results": {"doubts": ["The lone adatom lies 1.8 Å below the slab's highest atom but H, and so in the surface or a hollow of it.", "Under the heaped cluster of 5, a slab atom over 4.5 Å away moved by 1.5 Å, so its energy may include a change of the surface itself.", "An atom of the heaped cluster of 5 lies 1.6 Å below the slab's highest atom but H, and so in the surface or a hollow of it.", "Under the heaped cluster, a slab atom over 4.5 Å away moved by 2.0 Å, so its energy may include a change of the surface itself.", "An atom of the heaped cluster lies 1.8 Å below the slab's highest atom but H, and so in the surface or a hollow of it.", "In r²SCAN+rVV10 the lone adatom has sunk into the surface, while 3 of the 6 atoms of the cluster that the energies use lie over 1.5 Å higher. So its bindings against lone adatoms include the cost of bringing those up, and don't say how atoms bind when they meet on top of the surface.", "With 2, 3, 4, 5 and 6 Mn a reacted structure lies lower in r²SCAN+rVV10, so the intact ones that the energies use are only metastable."]}, "run_times": ["relaxations with a learned potential, and not DFT, 4 runs (166 atoms): 2 to 37 s each on one shared H100.", "search for a cluster's structures on the learned potential PET-MAD-S v1.6.0 (166 atoms): 3,773 s on 8 vCPUs (AMD EPYC).", "search for a cluster's structures on the learned potential PET-OMat-S v1.0.0 (166 atoms): 2,044 s on 8 vCPUs (AMD EPYC).", "r²SCAN+rVV10 points of a first look at a cluster (first steps chosen on PET-MAD-S v1.6.0, corrected to them), in the DFT code, 13 runs (166 atoms): 28 to 65 s each on one H100.", "r²SCAN+rVV10 points of a first look at a cluster (first steps chosen on PET-OMat-S v1.0.0, corrected to them), in the DFT code, 18 runs (166 atoms): 26 to 35 s each on one H100.", "r²SCAN+rVV10 points of a first look at a cluster, in the DFT code, 5 runs (166 atoms): 18 to 22 s each on one H100.", "r²SCAN+rVV10 points that relax a cluster (first steps chosen on PET-OMat-S v1.0.0, corrected to them), in the DFT code, 3 runs (166 atoms): 67 to 81 s each on one H100.", "r²SCAN+rVV10 points that relax a cluster, in the DFT code, 3 runs (166 atoms): 19 to 23 s each on one H100.", "r²SCAN+rVV10 points that relax a cluster, with the search for lower states (first steps chosen on PET-OMat-S v1.0.0, corrected to them), in the DFT code, 2 runs (166 atoms): 76 to 83 s each on one H100.", "search for a cluster's structures at the lone adatom's depth, on the learned potential PET-MAD-S v1.6.0, 3 runs (166 atoms): 653 to 1,168 s each on 16 vCPUs (AMD EPYC, Intel Xeon).", "search for a cluster's structures at the lone adatom's depth, on the learned potential PET-OMat-S v1.0.0, 3 runs (166 atoms): 457 to 701 s each on 16 vCPUs (AMD EPYC, Intel Xeon).", "PBEsol points that relax a cluster, with the search for lower states (first steps chosen on PET-OMat-S v1.0.0, corrected to them), in the DFT code (166 atoms): 147 s on one H100.", "PBEsol points that relax a cluster, with the search for lower states, in the DFT code (166 atoms): 49 s on one H100.", "rev-vdW-DF2 points that relax a cluster, with the search for lower states (first steps chosen on PET-OMat-S v1.0.0, corrected to them), in the DFT code (166 atoms): 163 s on one H100.", "rev-vdW-DF2 points that relax a cluster, with the search for lower states, in the DFT code (166 atoms): 103 s on one H100.", "HSE06+D3(BJ) single point of a cluster on its slab, with the search for lower states, in the DFT code (166 atoms): 291 s on one H100.", "r²SCAN+rVV10 single points of a cluster lifted off its slab, with the search for lower states, in the DFT code (6 atoms): 19 s on one H100."]}